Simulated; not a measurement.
{"property": "segregation of a dopant, solute or vacancy to a planar fault", "host": "Ge", "host_structure": "diamond-cubic", "fault": "intrinsic stacking fault on (1 1 1)", "guest": "Pb on a site of Ge, neutral", "series": ["Guests on sites of Ge at the intrinsic stacking fault on (1 1 1) in diamond-cubic Ge"], "definition": "A segregation energy is that of the cell with the guest at a site, less that with it at the reference, 12.7 Å from the fault's middle. A negative one means that the fault binds the guest. The record is for this charge alone, which needn't be the stable one.", "method": "r²SCAN in VASP 6.6.1, with plane waves and PAW, in a fixed periodic cell of 192 sites, in which the faults lie 26 Å apart and the guest 13.9 Å from its images. The learned potential PET-MAD, which knows no charge, relaxed 20 starts, with the guest or its neighbours pushed off each site. r²SCAN relaxed every atom, from each ideal site, shaken and without symmetry. It took the PAW files Ge and Pb_d, and our own optimiser moved the atoms. Any Bader charges are critic2's, on VASP's grid, and any moments are within the PAW spheres. The plane waves had a cutoff of 350 eV, with Gaussian smearing of 0.01 eV, and energies are taken to zero width. The k-mesh was 2×2×1, shifted off Γ. Each final structure was run with and without spin, unless it had closed shells and a gap of over 0.4 eV, and the lower state kept. HSE06 and PBEsol repeated the main sites as single points on r²SCAN's structures, at 350 and 350 eV. The structures were scaled by 1.004 for PBEsol, which brings the pure host to that functional's own volume. HSE06 began from r²SCAN's spin, at the one k-point (¼, ¼, ¼) and with a coarser grid for the orbitals, and its energies add r²SCAN's change from those to its own mesh and grid. There is no spin–orbit coupling, and no vibration or temperature. Neighbours are listed out to 3.00 Å, or to 1.22 times the nearest one's distance if that is more. The clean fault's and the perfect crystal's values are from smaller cells, with their own meshes and cutoffs.", "known_errors": "No segregation energy has been checked against a measurement. Wider or longer cells moved ten guests' energies by 0.003 eV (3%) on average, and at most by 0.019. A search with about three times the starts, and harder shakes, changed one of 32 cases drawn at random by over 0.01 eV: an interstitial H, by 0.08. None of those guests had a lone pair. Any checks and tests that are quoted were made in another program, our DFT code, on like cells. On 33 cases in semiconductors, the two programs' segregation energies differed on average by 0.005 eV (2%) in r²SCAN and 0.004 (2%) in HSE06, and at most by 0.04 of 1.5 eV.", "segregation_energy_on_the_site_nearest_the_fault's_middle_eV": {"r2SCAN": -0.058, "HSE06": -0.05, "PBEsol": -0.047}, "agreement": "The methods agree on the sign. They span 0.011, or 21% of their mean size.", "sites": [{"height_ang": -0.41, "segregation_energy_eV": {"r2SCAN": -0.058, "HSE06": -0.05, "PBEsol": -0.047}, "r2SCAN": {"without_the_guest": {"stacking": "hexagonal", "neighbours_ang": "3 Ge at 2.462, 1 Ge at 2.476"}, "neighbours_ang": "3 Ge at 2.648, 1 Ge at 2.655", "move_off_the_site_ang": 0.02, "bader_charge_e": 0.1, "gap_on_a_mesh_that_misses_the_band_edges_eV": 0.84}}, {"height_ang": -2.89, "segregation_energy_eV": {"r2SCAN": -0.043, "HSE06": -0.039, "PBEsol": -0.037}, "r2SCAN": {"without_the_guest": {"stacking": "hexagonal", "neighbours_ang": "3 Ge at 2.460, 1 Ge at 2.476"}, "neighbours_ang": "3 Ge at 2.643, 1 Ge at 2.653", "move_off_the_site_ang": 0.0, "bader_charge_e": 0.1, "gap_on_a_mesh_that_misses_the_band_edges_eV": 0.85}}, {"height_ang": -3.71, "segregation_energy_eV": {"r2SCAN": -0.009}, "r2SCAN": {"without_the_guest": {"stacking": "cubic", "neighbours_ang": "4 Ge at 2.460"}, "neighbours_ang": "4 Ge at 2.643", "move_off_the_site_ang": 0.01, "bader_charge_e": 0.1, "gap_on_a_mesh_that_misses_the_band_edges_eV": 0.83}}, {"height_ang": -10.27, "segregation_energy_eV": {"r2SCAN": 0.0}, "r2SCAN": {"without_the_guest": {"stacking": "cubic", "neighbours_ang": "4 Ge at 2.459"}, "neighbours_ang": "4 Ge at 2.641", "move_off_the_site_ang": 0.0, "bader_charge_e": 0.1, "gap_on_a_mesh_that_misses_the_band_edges_eV": 0.86}}, {"height_ang": -12.73, "role": "the reference", "stands_at_eV": 0.0, "r2SCAN": {"without_the_guest": {"stacking": "cubic", "neighbours_ang": "4 Ge at 2.459"}, "neighbours_ang": "4 Ge at 2.640", "move_off_the_site_ang": 0.0, "bader_charge_e": 0.1, "gap_on_a_mesh_that_misses_the_band_edges_eV": 0.86}}], "change_in_the_fault's_energy_for_each_percent_of_those_sites_mJ_per_m2": {"about": "It's an estimate for dilute guests spread at random, with no segregation. One part sums the energies on the 6 atomic planes of Ge nearest the fault, and is uncertain by about 0.3, from the reference alone. The other is from the clean fault's energies in our DFT code under biaxial strains of ±2%, as each per cent changes the lattice by +0.215%, taken as alike along all axes.", "r2SCAN": -0.4, "its_parts": {"from_the_sites": -2.5, "from_the_lattice": 2.1}}, "relaxation_volume_at_the_reference_from_the_cell's_pressure_r2SCAN_ang3": 14.8, "clean_fault_r2SCAN": {"energy_mJ_per_m2": 77.3, "expansion_along_the_normal_ang": 0.038, "volume_for_each_site_ang3": 22.94}, "perfect_crystal_r2SCAN": {"space_group": "Fd-3m (227)", "unstrained_cell_to_which_the_indices_refer": {"a_ang": 5.68, "b_ang": 5.68, "c_ang": 5.68, "alpha": 90.0, "beta": 90.0, "gamma": 90.0}, "bulk_modulus_at_fixed_shape_and_sites_GPa": 73, "unstrained_gap_on_its_own_denser_mesh_eV": 0.37}, "structures_r2SCAN": {"about": "The atoms are those nearest the guest, in Å from it, with z along the fault's normal.", "cell_ang": [[12.049, -6.957, 0.0], [0.0, 13.913, 0.0], [0.0, 0.0, 26.272]], "at_a_height_of_-0.41_ang": ["Pb 0.000 0.000 0.000", "Ge 2.156 1.244 0.901", "Ge 0.000 -2.491 0.900", "Ge -2.157 1.245 0.900", "Ge -0.001 0.000 -2.655", "Ge -4.064 0.008 0.018", "Ge -2.037 3.516 0.018", "Ge -2.024 -3.525 0.017", "Ge 2.027 -3.523 0.018", "Ge 2.041 3.516 0.018", "Ge 4.066 0.008 0.019", "Ge 2.030 1.172 -3.330", "Ge -0.002 -2.346 -3.330", "Ge -2.033 1.172 -3.330", "Ge -2.034 1.175 3.354", "Ge 0.002 -2.350 3.354", "Ge 2.036 1.175 3.355", "Ge 0.002 0.000 4.114"], "at_the_reference": ["Pb 0.000 0.000 0.000", "Ge 2.154 1.244 -0.883", "Ge 0.000 -2.488 -0.883", "Ge -2.155 1.244 -0.884", "Ge 0.000 0.000 2.642", "Ge -2.027 -3.520 -0.004", "Ge 2.027 -3.520 -0.004", "Ge -2.035 3.516 -0.003", "Ge 2.036 3.516 -0.004", "Ge 4.063 0.005 -0.004", "Ge -4.063 0.006 -0.003", "Ge -2.030 -1.172 3.322", "Ge 2.031 -1.172 3.322", "Ge 0.000 2.345 3.322", "Ge 0.000 -2.350 -3.321", "Ge 2.036 1.176 -3.320", "Ge -2.036 1.176 -3.321"]}, "run_times": ["r²SCAN relaxation of the perfect crystal, in VASP (2 atoms): 169 s on 16 vCPUs (AMD EPYC).", "r²SCAN relaxation of a fault, with single points of it and of the perfect crystal, in VASP (16 atoms): 243 s on 32 vCPUs (AMD EPYC).", "a search of a guest's sites and forms on the learned potential PET-MAD (192 atoms): 96 s on 16 vCPUs (AMD EPYC).", "r²SCAN runs of the wide cell without a guest, in VASP, 2 runs (192 atoms): 533 to 1,916 s each on 32 vCPUs (AMD EPYC, Intel Xeon).", "r²SCAN relaxation and single point of a guest at one site, in VASP, 5 runs (192 atoms): 972 to 3,096 s each on 32 vCPUs (AMD EPYC, Intel Xeon).", "HSE06 single points on r²SCAN's structures, in VASP, 3 runs (192 atoms): 1,826 to 3,332 s each on 32 vCPUs (AMD EPYC).", "PBEsol search for the perfect crystal's volume, in VASP (2 atoms): 15 s on 16 vCPUs (AMD EPYC).", "PBEsol single points on r²SCAN's structures, in VASP, 3 runs (192 atoms): 205 to 360 s each on 32 vCPUs (AMD EPYC)."]}